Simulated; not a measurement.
{"formula": "Sr2CmRuO6", "space_group": "P2_1/c", "property": "effective masses", "method": {"name": "r²SCAN without spin–orbit coupling or phonons, as the bare bands' conductivity masses, averaged over each edge's carriers at 300 K", "program": "The DFT code and BoltzTraP2 26.3.1", "known_error": "We have no test on magnets or on f bands, whose masses depend strongly on the functional."}, "notes": ["A carrier's mass is the harmonic mean over directions.", "The distance to the next band is the least at one k-point, among the states within 0.1 eV of the edge.", "A density-of-states mass is that of one band with both spins which would hold as many carriers.", "The moments are held in their order, which a real crystal may have lost at 300 K. Another order, even of nearly the same energy, can halve or double a heavy mass.", "In reality an actinide's 5f bands are much changed by spin–orbit coupling and by correlation, which are left out, so the figures for any edge that is made of them are only a rough guide.", "The remaining notes are on the crystal's structure and ground state.", "Nearly all the compounds of Cm from which the hull is built are copies of like elements' compounds, so a missing competing phase is likelier than usual.", "The ground state's two gaps alone don't show whether spin–orbit coupling has inverted the bands.", "With spin–orbit coupling a gap in r²SCAN is usually too narrow, unless the bands are inverted, so it needn't be nearer the real one than the gap without.", "The magnetic orders were compared without spin–orbit coupling, which is strong on Ru, and can change which is lowest.", "r²SCAN can choose the wrong magnetic order, or give one to a crystal that really has none."], "caution": "Some of these results are doubtful; see the notes after them.", "structure": {"cell": {"a": 5.81, "b": 5.888, "c": 10.049, "beta": 124.82}, "sites": [["Sr", "4e", 0.2609, 0.0405, 0.7509], ["Cm", "2a", 0, 0, 0], ["Ru", "2d", 0.5, 0, 0.5], ["O", "4e", 0.1885, 0.0228, 0.27], ["O", "4e", 0.2726, 0.6931, 0.0422], ["O", "4e", 0.3556, 0.2287, 0.0446]], "relaxed_in": "r²SCAN", "starting_structure": "a guess, made by putting other elements into another crystal's structure, with its cell estimated from like compounds, by learned potentials and a fit to DFT's volumes"}, "values": {"electron_mass_mₑ": 0.54, "electron_masses_by_direction_mₑ": {"along b": 0.46, "at 13° from a": 0.52, "at 13° from the normal to the ab plane": 0.68}, "electron_density_of_states_mass_mₑ": 0.58, "effective_density_of_conduction_states_at_300_K_per_cm3": 1.1e+19, "conduction_bottom_at": "Γ", "distance_to_the_next_conduction_band_of_its_spin_eV": 0.0, "distance_to_the_conduction_bottom_of_the_other_spin_eV": 2.52, "hole_mass_mₑ": 1.2, "hole_masses_by_direction_mₑ": {"at 12° from c": 1.1, "along b": 1.2, "at 12° from the normal to the bc plane": 1.4}, "hole_density_of_states_mass_mₑ": 1.0, "effective_density_of_valence_states_at_300_K_per_cm3": 2.6e+19, "valence_top_at": "Γ", "distance_to_the_next_valence_band_of_its_spin_eV": 0.0, "distance_to_the_valence_top_of_the_other_spin_eV": 0.34}, "ground_state": {"method": "r²SCAN", "program": "dft", "energy_above_hull_meV_per_atom": 0, "magnetic_order": "ferrimagnetic"}, "notes_on_the_results": {"notes": ["Spin–orbit coupling, which is left out, takes much of r²SCAN's gap, so the real masses may be far from these, and even several times lighter.", "The gap of these bands, 0.55 eV, is well under HSE06's, 1.63, but HSE06 can overstate the gaps of such compounds, so either may be the nearer.", "The real crystal may be a metal, without these band edges.", "The remaining notes are on the crystal's structure and ground state.", "Without a U, the gap in r²SCAN of a compound with moments on an open d shell can be several times too narrow."]}, "run_times": {"this_property": ["r²SCAN single point with band energies, 6 runs (20 atoms, 150 k-points, spin-polarised): from 55 s (bands at 285 k-points) to 2.5 min (bands at 262 k-points) on 16 vCPUs, summing to 11 min.", "BoltzTraP2, band interpolation and Boltzmann transport (20 atoms, 12 bands, 739 irreducible k-points): 42 s on 4 vCPUs (AMD EPYC).", "Together these used 3.1 vCPU-hours."]}}